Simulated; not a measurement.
{"formula": "AgGaP2O7", "space_group": "P2_1/c", "property": "Bader charges", "method": {"name": "r²SCAN, with Bader's analysis of the density", "program": "our DFT code", "known_error": "In our tests on over 100 crystals, our DFT code's and VASP's mean charges of an element differed by 0.01 e in the median, and by about 0.3 e at most, in perchlorates, where our DFT code's match a calculation with all the electrons."}, "notes": ["Sites are numbered by element in the order of the structure's list, and are given only where an element's atoms differ by 0.05 e or more.", "A Bader charge is not an oxidation state: in a salt it's usually smaller, and in an alloy it also counts how the atoms share the space.", "Our own script averages the atoms' charges, and gives any maximum of the density on a bond between two like atoms of a non-metal or metalloid to those atoms.", "The remaining notes are on the crystal's structure and ground state.", "r²SCAN puts Cu's and Ag's filled d levels too high, so such a compound's gap is typically 0.8 to 1.5 eV too narrow, and can close."], "structure": {"cell": {"a": 7.037, "b": 9.907, "c": 8.049, "beta": 109.22}, "sites": [["Ag", "4e", 0.1639, 0.1826, 0.0599], ["Ga", "4e", 0.233, 0.6053, 0.2608], ["P", "4e", 0.1412, 0.59, 0.8259], ["P", "4e", 0.461, 0.6427, 0.6966], ["O", "4e", 0.0182, 0.0272, 0.2224], ["O", "4e", 0.0733, 0.7233, 0.7273], ["O", "4e", 0.1431, 0.5973, 0.0113], ["O", "4e", 0.3178, 0.621, 0.5128], ["O", "4e", 0.3333, 0.0802, 0.7696], ["O", "4e", 0.3662, 0.564, 0.8263], ["O", "4e", 0.4809, 0.7094, 0.2573]], "relaxed_in": "r²SCAN", "starting_structure": "a guess, made by putting other elements into another crystal's structure, and relaxing or resizing it with learned potentials"}, "values": {"mean_charges_e": {"Ag": 0.77, "Ga": 2.15, "P": 3.89, "O": -1.53}, "charges_of_unlike_sites_e": {"O1": -1.5, "O2": -1.5, "O3": -1.53, "O4": -1.54, "O5": -1.52, "O6": -1.6, "O7": -1.5}, "mean_basin_volumes_Å3": {"Ag": 21.2, "Ga": 6.7, "P": 2.8, "O": 14.1}}, "ground_state": {"method": "r²SCAN", "program": "our DFT code", "energy_above_hull_meV_per_atom": 0, "magnetic_order": "none"}, "run_times": {"this_property": ["Our DFT code, r²SCAN single point with Bader charges (44 atoms, 90 k-points): 38 s on 16 vCPUs (AMD EPYC)."]}}